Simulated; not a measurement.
{"formula": "CuCrTe4", "space_group": "P2/m", "property": "plasma frequency and Fermi velocity", "method": {"name": "r²SCAN+rVV10", "program": "The DFT code and BoltzTraP2 26.3.1", "known_error": "In our tests on 28 metals, its plasma frequencies missed the measured ones by 13% in the median and were mostly too high, most of all in the magnets Fe and FeSn, at 1.7 and 2.6 times the measured."}, "notes": ["BoltzTraP2 interpolated the bands from 504 irreducible k-points. The sums over the Fermi surface are at 300 K, without spin–orbit coupling. The plasma frequency is Drude's, unscreened. All electrons are taken to have one mean free path λ, which isn't calculated. Correlations that make electrons heavier are left out.", "These are the figures of the magnetic order that is given, and can change much with that order.", "The remaining notes are on the crystal's structure and ground state.", "r²SCAN+rVV10 can give a metal moments that are too large, or that the real one lacks, and can choose the wrong order."], "structure": {"cell": {"a": 5.566, "b": 3.954, "c": 7.132, "beta": 91.08}, "sites": [["Cu", "1a", 0, 0, 0], ["Cr", "1f", 0, 0.5, 0.5], ["Te", "2m", 0.297, 0, 0.374], ["Te", "2n", 0.2122, 0.5, 0.8454]], "relaxed_in": "r²SCAN+rVV10", "starting_structure": "a guess, made by putting other elements into another crystal's structure, and relaxing or resizing it with learned potentials"}, "values": {"plasma_frequency_eV": 1.63, "rms_fermi_velocity_1e5_m_per_s": 3.02, "resistivity_times_mean_free_path_1e-16_ohm_m2": 72.9, "lowest_plasma_frequency_eV": 0.91, "highest_plasma_frequency_eV": 2.01, "resistivity_times_mean_free_path_along_best_axis_1e-16_ohm_m2": 54.4, "resistivity_times_mean_free_path_along_worst_axis_1e-16_ohm_m2": 192}, "ground_state": {"method": "r²SCAN+rVV10", "program": "dft", "energy_above_hull_meV_per_atom": 25, "magnetic_order": "antiferromagnetic"}, "notes_on_the_results": {"notes": ["The plasma frequency is 2.01 eV along b, 1.76 at 8° from [10−1] and 0.91 at 6° from [101], with a root mean square of 1.63. On their own k-mesh, these sums have 0.29 states per eV and atom at the Fermi level.", "The resistivity times λ is 54.4 × 10⁻¹⁶ Ω m² at 4° from [10−1], 57.1 along b and 192 at 10° from [101], with a harmonic mean of 72.9."]}, "run_times": {"this_property": ["r²SCAN+rVV10 single point with band energies, 5 runs (12 atoms, 320 k-points, spin-polarised): from 51 s (bands at 72 k-points) to 74 s (bands at 504 k-points) on 16 vCPUs (AMD EPYC), summing to 5.2 min.", "BoltzTraP2, band interpolation and Boltzmann transport, 3 runs (12 atoms, 14 bands): from 4 s (72 irreducible k-points) to 5 s (504 irreducible k-points) on 4 vCPUs (AMD EPYC), summing to 14 s.", "Together these used 84 vCPU-minutes."]}}